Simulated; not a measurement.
{"formula": "Y8IrCu2", "space_group": "C2/m", "property": "plasma frequency and Fermi velocity", "method": {"name": "r²SCAN", "program": "The DFT code and BoltzTraP2 26.3.1", "known_error": "In our tests on 28 metals, its plasma frequencies missed the measured ones by 13% in the median and were mostly too high, most of all in the magnets Fe and FeSn, at 1.7 and 2.6 times the measured."}, "notes": ["BoltzTraP2 interpolated the bands from 1662 irreducible k-points. The sums over the Fermi surface are at 300 K, without spin–orbit coupling. The plasma frequency is Drude's, unscreened. All electrons are taken to have one mean free path λ, which isn't calculated. Correlations that make electrons heavier are left out.", "These are the figures of the magnetic order that is given, and can change much with that order."], "caution": "The crystal's structure or ground state is in some doubt; see the notes after the results.", "values": {"plasma_frequency_eV": 1.83, "rms_fermi_velocity_1e5_m_per_s": 2.26, "resistivity_times_mean_free_path_1e-16_ohm_m2": 35.0, "lowest_plasma_frequency_eV": 1.75, "highest_plasma_frequency_eV": 1.93, "resistivity_times_mean_free_path_along_best_axis_1e-16_ohm_m2": 30.3, "resistivity_times_mean_free_path_along_worst_axis_1e-16_ohm_m2": 38.8, "spin_polarisation_of_current_percent": 13}, "structure": {"cell": {"a": 17.379, "b": 5.116, "c": 6.68, "beta": 106.75}, "sites": [["Y", "4i", 0.0892, 0, 0.4373], ["Y", "4i", 0.1674, 0, 0.9771], ["Y", "4i", 0.3008, 0, 0.6718], ["Y", "4i", 0.4655, 0, 0.2036], ["Ir", "2a", 0, 0, 0], ["Cu", "4i", 0.3148, 0, 0.2749]], "relaxed_in": "r²SCAN", "starting_structure": "a guess, made by putting other elements into a known structure and scaling its cell"}, "ground_state": {"method": "r²SCAN", "program": "dft", "energy_above_hull_meV_per_atom": 35, "magnetic_order": "ferromagnetic", "kind_of_order_is_decided_in_this_method": false}, "notes_on_the_results": {"notes": ["The plasma frequency is 1.93 eV along b, 1.81 at 7° from the normal to the ab plane and 1.75 at 7° from a, with a root mean square of 1.83.", "The resistivity times λ is 30.3 × 10⁻¹⁶ Ω m² along b, 37.0 at 11° from c and 38.8 at 11° from the normal to the bc plane, with a harmonic mean of 35.0.", "The mean plasma frequency is 1.38 eV for the majority spin and 1.21 eV for the minority spin, which add in squares. In these sums the two spins have 0.36 and 0.29 states per eV and atom, with root-mean-square velocities of 2.29 and 2.23 × 10⁵ m/s. With one relaxation time, the current's spin polarisation is 13%, in favour of the majority spin.", "The remaining notes are on the crystal's structure and ground state.", "The magnetic order is undecided, since a rougher run with opposed spins, which are slight within the atomic spheres, ended near or below parallel spins and wasn't followed up. DFT often gives a metal weak moments that the real one lacks, so this one's may not be real."]}, "run_times": {"this_property": ["r²SCAN single point with band energies, 9 runs (11 atoms, 320 k-points, spin-polarised): from 53 s (bands at 80 k-points) to 86 s (bands at 320 k-points) on 16 vCPUs (AMD EPYC), summing to 11 min.", "BoltzTraP2, band interpolation and Boltzmann transport, 4 runs (11 atoms): from 3 s (14 bands, 80 irreducible k-points) to 16 s (16 bands, 1,662 irreducible k-points) on 4 vCPUs (AMD EPYC), summing to 28 s.", "Together these used 2.8 vCPU-hours."]}}